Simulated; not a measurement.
{"material": "I-42m Cu₂CdGeTe₄(001) on R-3m LaCuO₂(01-12)", "family": "junctions of semiconductors and insulators", "design": {"substrate": "LaCuO2", "film": "Cu2CdGeTe4", "fit": 1}, "method": "One abrupt interface between two stoichiometric slabs in vacuum, at 0 K, with the film strained to the substrate. Indices are on the axes of each space group's standard setting. Each crystal was relaxed beforehand in r²SCAN+rVV10 in VASP. The learned potential PET-MAD ranked its faces and endings, and with D3 chose the arrangement, and but for magnetic metals and some other magnets set the film's thinning and inner displacements and each slab's far face, which DFT holds as they are. r²SCAN+rVV10 in our DFT code (PAW, 480 eV, dipole correction) relaxed up to 6 Å on each side of the interface, and the same atoms of each slab alone, for up to three pairs of endings. The values are those of the pair with the highest work of separation less the cost of its two cuts, which is the potential's less what the bare slabs gain in DFT. Band edges are those of the unstrained bulk crystals in HSE06, plus any spin–orbit shift from r²SCAN in VASP, lined up by the atoms' potentials in each slab's middle, and followed to the interface along any field there.", "check_against_measurements": {"summary": "The valence offsets were compared with published measurements on 103 pairs, whatever face was measured, and the conduction offsets on 40, many of them derived from measured gaps. They were 0.91 and 0.93 eV off (root mean square). Half of the valence offsets were within 0.38 eV, but 19 missed by over 1 eV, and the worst by 3.9 eV. Sorted afterwards, those with a face that is said to be made neutral by a partly filled plane, or with a warning of a field, did no better than predicting no change, and those with a gap of over 6 eV were about 1.2 eV off. The work and the dipole are unchecked. About a fifth of the library was added after this comparison: most of its magnets, ordered alloys and semimetals, every crystal of over 24 atoms, and those with Pr, Nd or a noble gas.", "properties": {"valence offset": {"bar": "missed, with a mean error in a change of 0.92 eV, against a bar of 0.35 and 1.76 for predicting no change", "least_change_taken_as_resolved": "0.95 eV"}, "conduction offset": {"bar": "missed, with a mean error in a change of 0.70 eV, against a bar of 0.35 and 1.42 for predicting no change", "least_change_taken_as_resolved": "0.95 eV"}}}, "warnings": ["Spin–orbit coupling may close or invert Cu₂CdGeTe₄'s gap, which these edges don't allow for, so they may be out by a few tenths of an eV.", "Nothing tests how far the two crystals would react in time, or whether this interface could be grown. Other faces, endings or oxygen contents can give very different values."], "caution": "Some of these results are doubtful; see the notes after them.", "substrate": {"formula": "LaCuO2", "space_group": "R-3m", "lattice_lengths_A": [3.832, 3.832, 16.906], "face": "(01-12)", "cells_in_the_ending": 1, "outer_planes_before_relaxing": "O, LaCu at 0.7 Å, O at 1.3 Å", "on_the_relaxed_bare_face": "each element's outermost atom lies at a depth of 0.0 Å for O, 0.5 Å for La and 0.6 Å for Cu", "hse06_gap_eV": 3.82, "r2scan_rvv10_gap_without_spin_orbit_coupling_eV": 2.72, "spin_orbit_coupling_included": true, "bare_ionisation_energy_eV": 5.32, "bare_electron_affinity_eV": 1.51}, "film": {"formula": "Cu2CdGeTe4", "space_group": "I-42m", "lattice_lengths_A": [6.153, 6.153, 11.938], "face": "(001)", "cells_in_the_ending": 1, "outer_planes_before_relaxing": "Cu, Te₂ at 1.3 Å, CdGe at 3.0 Å (the cut goes through a plane of Cu₂, and leaves it partly filled, with Cu)", "on_the_relaxed_bare_face": "each element's outermost atom lies at a depth of 0.0 Å for Cu, 0.1 Å for Te, 1.7 Å for Cd and 1.8 Å for Ge", "note": "The lattice lengths are the unstrained crystal's, and the bare levels the strained film's.", "hse06_gap_eV": 0.53, "r2scan_rvv10_gap_without_spin_orbit_coupling_eV": 0.16, "spin_orbit_coupling_included": true, "bare_ionisation_energy_eV": 4.85, "bare_electron_affinity_eV": 4.33}, "fit": "3 cells of Cu₂CdGeTe₄(001) on 5 of LaCuO₂(01-12), with [010] along [01-1-1], in 116.0 Å² and 216 atoms; the film is strained by +3.8% and −1.6% in the plane and −1.4% along its normal", "values": {"valence_offset_eV": 1.6, "conduction_offset_eV": -1.69, "work_of_separation_J_per_m2": 0.67, "shortest_distance_across_A": 1.97, "interface_dipole_eV": 1.13, "alignment": "straddling (type I), with the lower conduction edge in Cu₂CdGeTe₄ and the higher valence edge in Cu₂CdGeTe₄"}, "standard_errors": {}, "definitions": {"valence_offset_eV": "The film's valence edge less the substrate's.", "conduction_offset_eV": "The film's conduction edge less the substrate's.", "work_of_separation_J_per_m2": "The energy to part the interface into two relaxed slabs, with the film still strained.", "shortest_distance_across_A": "The shortest distance between an atom of the substrate and one of the film.", "interface_dipole_eV": "How far joining raises the film's levels against the substrate's, from where a common vacuum level puts them."}, "search": ["the learned potential PET-MAD, with D3's dispersion, relaxed 32 placings, and has a work of separation of 0.67 J/m² for this one", "LaCuO₂ ends, before relaxing and in one cell of its face, in O, LaCu at 0.7 Å, O at 1.3 Å", "Cu₂CdGeTe₄ ends, before relaxing and in one cell of its face, in Cu, Te₂ at 1.3 Å, CdGe at 3.0 Å (the cut goes through a plane of Cu₂, and leaves it partly filled, with Cu)"], "other_endings": [], "bonding": "shortest distance across 1.97 Å (Cu–O, the film's atom first); contacts within 1.17 times their covalent radii and 0.7 Å of both atoms' shortest: Cu–O 2.6 per nm² at 1.97–2.01 Å, Cu–Cu 1.7 per nm² at 2.56–2.62 Å, Te–La 4.3 per nm² at 3.39–3.73 Å", "structure": {"cell_A": [[0.0, 6.054, 0.0], [-19.159, 0.0, 0.0], [0.0, 0.0, 53.76]], "symbols": "O La Cu O O La Cu O O La Cu O O La Cu O O La Cu O O La Cu O O La Cu O O La Cu O O La Cu O O La Cu O O La Cu O O La Cu O O La Cu O O La Cu O O La Cu O O La Cu O O La Cu O O La Cu O O La Cu O O La Cu O O La Cu O O La Cu O O La Cu O O La Cu O O La Cu O O La Cu O O La Cu O O La Cu O O La Cu O O La Cu O Cu Te Te Cd Ge Te Te Cu Cu Te Te Cd Ge Te Te Cu Cu Te Te Cd Ge Te Te Cu Cu Te Te Cd Ge Te Te Cu Cu Te Te Cd Ge Te Te Cu Cu Te Te Cd Ge Te Te Cu Cu Te Te Cd Ge Te Te Cu Cu Te Te Cd Ge Te Te Cu Cu Te Te Cd Ge Te Te Cu Cu Te Te Cd Ge Te Te Cu Cu Te Te Cd Ge Te Te Cu Cu Te Te Cd Ge Te Te Cu", "substrate_atoms": 120, "positions_from_the_learned_potential_A": [[-15.32, 4.65, 6.93], [-13.41, 5.85, 7.42], [-15.32, 2.96, 7.51], [-11.49, 1.24, 8.01], [-13.41, 5.86, 9.77], [-15.33, 1.18, 10.41], [-13.41, 4.19, 10.44], [-13.41, 2.51, 11.08], [-15.33, 1.06, 12.84], [-13.41, 2.42, 13.5], [-15.33, 5.44, 13.5], [-11.5, 3.77, 14.16], [-13.41, 2.28, 15.93], [-15.33, 3.63, 16.59], [-13.41, 0.6, 16.59], [-13.41, 4.98, 17.25], [-15.33, 3.51, 19.02], [-13.42, 4.9, 19.66], [-15.33, 1.86, 19.74], [-11.49, 0.18, 20.32], [-13.39, 4.73, 22.03], [-15.36, 5.99, 22.79], [-13.43, 3.0, 22.47], [-13.48, 1.32, 23.12], [-11.49, 4.65, 6.93], [-9.58, 5.85, 7.42], [-11.49, 2.96, 7.51], [-7.66, 1.24, 8.01], [-9.57, 5.86, 9.77], [-11.5, 1.18, 10.41], [-9.58, 4.19, 10.44], [-9.58, 2.51, 11.08], [-11.5, 1.06, 12.84], [-9.58, 2.42, 13.5], [-11.5, 5.44, 13.5], [-7.66, 3.77, 14.16], [-9.58, 2.28, 15.93], [-11.5, 3.63, 16.59], [-9.58, 0.6, 16.59], [-9.58, 4.98, 17.25], [-11.49, 3.53, 19.01], [-9.58, 4.87, 19.67], [-11.5, 1.87, 19.68], [-7.7, 0.2, 20.38], [-9.59, 4.72, 22.07], [-11.49, 0.06, 22.7], [-9.58, 3.01, 22.61], [-9.58, 1.31, 23.15], [-7.66, 4.65, 6.93], [-5.74, 5.85, 7.42], [-7.66, 2.96, 7.51], [-3.83, 1.24, 8.01], [-5.74, 5.86, 9.77], [-7.66, 1.18, 10.41], [-5.74, 4.19, 10.44], [-5.75, 2.51, 11.08], [-7.66, 1.06, 12.84], [-5.75, 2.42, 13.5], [-7.66, 5.44, 13.5], [-3.83, 3.77, 14.16], [-5.75, 2.28, 15.93], [-7.66, 3.63, 16.59], [-5.75, 0.6, 16.59], [-5.75, 4.98, 17.25], [-7.63, 3.55, 19.03], [-5.75, 4.99, 19.66], [-7.66, 1.89, 19.72], [-3.8, 0.25, 20.39], [-5.69, 4.88, 22.06], [-7.71, 0.03, 22.78], [-5.72, 3.14, 22.43], [-5.82, 1.46, 23.02], [-3.83, 4.65, 6.93], [-1.91, 5.85, 7.42], [-3.83, 2.96, 7.51], [-19.15, 1.24, 8.01], [-1.91, 5.86, 9.77], [-3.83, 1.18, 10.41], [-1.91, 4.19, 10.44], [-1.92, 2.51, 11.08], [-3.83, 1.06, 12.84], [-1.92, 2.42, 13.5], [-3.83, 5.44, 13.5], [-0.0, 3.77, 14.16], [-1.92, 2.28, 15.93], [-3.83, 3.63, 16.59], [-1.92, 0.6, 16.59], [-1.92, 4.98, 17.25], [-3.86, 3.58, 19.02], [-1.92, 4.9, 19.67], [-3.83, 1.93, 19.73], [-0.01, 0.17, 20.38], [-2.0, 4.73, 22.05], [-3.82, 0.13, 22.76], [-1.91, 3.01, 22.62], [-1.82, 1.34, 23.34], [-19.16, 4.65, 6.93], [-17.24, 5.85, 7.42], [-19.15, 2.96, 7.51], [-15.32, 1.24, 8.01], [-17.24, 5.86, 9.77], [-19.16, 1.18, 10.41], [-17.24, 4.19, 10.44], [-17.24, 2.51, 11.08], [-19.16, 1.06, 12.84], [-17.24, 2.42, 13.5], [0.0, 5.44, 13.5], [-15.33, 3.77, 14.16], [-17.24, 2.28, 15.93], [0.0, 3.63, 16.59], [-17.24, 0.6, 16.59], [-17.24, 4.98, 17.25], [-0.01, 3.52, 19.02], [-17.24, 4.9, 19.66], [-0.0, 1.86, 19.74], [-15.33, 0.16, 20.38], [-17.24, 4.65, 22.05], [-19.14, 5.95, 22.76], [-17.25, 2.91, 22.44], [-17.24, 1.21, 22.93], [-9.85, 5.29, 46.83], [-5.07, 3.5, 46.74], [-8.23, 1.03, 46.74], [-6.67, 5.27, 45.17], [-9.86, 2.25, 45.07], [-4.98, 0.8, 43.47], [-8.36, 3.71, 43.47], [-6.66, 2.25, 42.18], [-9.86, 5.28, 42.14], [-8.16, 0.66, 40.85], [-5.17, 3.85, 40.85], [-9.86, 2.25, 39.22], [-6.67, 5.28, 39.22], [-8.16, 3.85, 37.59], [-5.17, 0.66, 37.59], [-9.86, 5.28, 36.29], [-6.67, 2.26, 36.26], [-4.97, 3.69, 34.96], [-8.36, 0.82, 34.96], [-6.67, 5.28, 33.33], [-9.86, 2.25, 33.33], [-4.97, 0.82, 31.7], [-8.36, 3.69, 31.7], [-6.66, 2.25, 30.41], [-9.86, 5.28, 30.37], [-8.16, 0.66, 29.05], [-5.15, 3.81, 29.1], [-9.74, 2.39, 27.39], [-6.63, 5.23, 27.49], [-8.05, 3.92, 25.67], [-5.03, 0.56, 26.01], [-6.43, 2.3, 24.74], [-3.46, 5.29, 46.83], [-17.84, 3.5, 46.74], [-1.84, 1.03, 46.74], [-0.28, 5.27, 45.17], [-3.47, 2.25, 45.07], [-17.75, 0.8, 43.47], [-1.97, 3.71, 43.47], [-0.28, 2.25, 42.18], [-3.47, 5.28, 42.14], [-1.77, 0.66, 40.85], [-17.94, 3.85, 40.85], [-3.47, 2.25, 39.22], [-0.28, 5.28, 39.22], [-1.77, 3.85, 37.59], [-17.94, 0.66, 37.59], [-3.47, 5.28, 36.29], [-0.28, 2.26, 36.26], [-17.74, 3.69, 34.96], [-1.98, 0.82, 34.96], [-0.28, 5.28, 33.33], [-3.47, 2.25, 33.33], [-17.74, 0.82, 31.7], [-1.98, 3.69, 31.7], [-0.28, 2.25, 30.41], [-3.47, 5.28, 30.37], [-1.79, 0.69, 29.1], [-17.94, 3.84, 29.07], [-3.36, 2.36, 27.42], [-0.29, 5.32, 27.51], [-1.85, 4.12, 25.77], [-18.02, 0.67, 25.85], [-0.8, 2.0, 24.94], [-16.24, 5.29, 46.83], [-11.46, 3.5, 46.74], [-14.62, 1.03, 46.74], [-13.06, 5.27, 45.17], [-16.24, 2.25, 45.07], [-11.36, 0.8, 43.47], [-14.75, 3.71, 43.47], [-13.05, 2.25, 42.18], [-16.25, 5.28, 42.14], [-14.55, 0.66, 40.85], [-11.56, 3.85, 40.85], [-16.25, 2.25, 39.22], [-13.05, 5.28, 39.22], [-14.55, 3.85, 37.59], [-11.56, 0.66, 37.59], [-16.24, 5.28, 36.29], [-13.05, 2.26, 36.26], [-11.35, 3.69, 34.96], [-14.75, 0.82, 34.96], [-13.05, 5.28, 33.33], [-16.25, 2.25, 33.33], [-11.35, 0.82, 31.7], [-14.75, 3.69, 31.7], [-13.05, 2.25, 30.41], [-16.25, 5.28, 30.37], [-14.59, 0.7, 29.04], [-11.54, 3.83, 29.07], [-16.23, 2.34, 27.35], [-13.06, 5.29, 27.49], [-14.54, 3.97, 25.75], [-11.41, 0.57, 25.99], [-13.16, 2.07, 24.95]], "relaxed_positions_A": [[-15.32, 4.65, 6.93], [-13.41, 5.85, 7.42], [-15.32, 2.96, 7.51], [-11.49, 1.24, 8.01], [-13.41, 5.86, 9.77], [-15.33, 1.18, 10.41], [-13.41, 4.19, 10.44], [-13.41, 2.51, 11.08], [-15.33, 1.06, 12.84], [-13.41, 2.42, 13.5], [-15.33, 5.44, 13.5], [-11.5, 3.77, 14.16], [-13.41, 2.28, 15.93], [-15.33, 3.63, 16.59], [-13.41, 0.6, 16.59], [-13.41, 4.98, 17.25], [-15.34, 3.5, 19.04], [-13.42, 4.88, 19.67], [-15.34, 1.85, 19.75], [-11.49, 0.18, 20.34], [-13.39, 4.69, 22.05], [-15.36, 5.98, 22.78], [-13.43, 2.98, 22.55], [-13.48, 1.3, 23.2], [-11.49, 4.65, 6.93], [-9.58, 5.85, 7.42], [-11.49, 2.96, 7.51], [-7.66, 1.24, 8.01], [-9.57, 5.86, 9.77], [-11.5, 1.18, 10.41], [-9.58, 4.19, 10.44], [-9.58, 2.51, 11.08], [-11.5, 1.06, 12.84], [-9.58, 2.42, 13.5], [-11.5, 5.44, 13.5], [-7.66, 3.77, 14.16], [-9.58, 2.28, 15.93], [-11.5, 3.63, 16.59], [-9.58, 0.6, 16.59], [-9.58, 4.98, 17.25], [-11.5, 3.51, 19.03], [-9.58, 4.85, 19.68], [-11.5, 1.85, 19.7], [-7.7, 0.19, 20.4], [-9.61, 4.68, 22.1], [-11.49, 0.04, 22.7], [-9.58, 2.98, 22.67], [-9.59, 1.29, 23.2], [-7.66, 4.65, 6.93], [-5.74, 5.85, 7.42], [-7.66, 2.96, 7.51], [-3.83, 1.24, 8.01], [-5.74, 5.86, 9.77], [-7.66, 1.18, 10.41], [-5.74, 4.19, 10.44], [-5.75, 2.51, 11.08], [-7.66, 1.06, 12.84], [-5.75, 2.42, 13.5], [-7.66, 5.44, 13.5], [-3.83, 3.77, 14.16], [-5.75, 2.28, 15.93], [-7.66, 3.63, 16.59], [-5.75, 0.6, 16.59], [-5.75, 4.98, 17.25], [-7.63, 3.53, 19.05], [-5.75, 4.96, 19.67], [-7.66, 1.87, 19.75], [-3.8, 0.24, 20.39], [-5.68, 4.84, 22.08], [-7.72, 0.01, 22.78], [-5.73, 3.12, 22.53], [-5.84, 1.44, 23.1], [-3.83, 4.65, 6.93], [-1.91, 5.85, 7.42], [-3.83, 2.96, 7.51], [-19.15, 1.24, 8.01], [-1.91, 5.86, 9.77], [-3.83, 1.18, 10.41], [-1.91, 4.19, 10.44], [-1.92, 2.51, 11.08], [-3.83, 1.06, 12.84], [-1.92, 2.42, 13.5], [-3.83, 5.44, 13.5], [0.0, 3.77, 14.16], [-1.92, 2.28, 15.93], [-3.83, 3.63, 16.59], [-1.92, 0.6, 16.59], [-1.92, 4.98, 17.25], [-3.86, 3.56, 19.04], [-1.92, 4.87, 19.68], [-3.83, 1.91, 19.74], [-0.02, 0.16, 20.41], [-2.02, 4.69, 22.09], [-3.82, 0.13, 22.75], [-1.92, 2.99, 22.7], [-1.81, 1.32, 23.4], [-19.16, 4.65, 6.93], [-17.24, 5.85, 7.42], [-19.15, 2.96, 7.51], [-15.32, 1.24, 8.01], [-17.24, 5.86, 9.77], [-19.16, 1.18, 10.41], [-17.24, 4.19, 10.44], [-17.24, 2.51, 11.08], [-19.16, 1.06, 12.84], [-17.24, 2.42, 13.5], [0.0, 5.44, 13.5], [-15.33, 3.77, 14.16], [-17.24, 2.28, 15.93], [0.0, 3.63, 16.59], [-17.24, 0.6, 16.59], [-17.24, 4.98, 17.25], [-0.01, 3.5, 19.04], [-17.25, 4.88, 19.67], [-0.01, 1.84, 19.75], [-15.33, 0.16, 20.41], [-17.25, 4.62, 22.07], [-19.14, 5.92, 22.77], [-17.26, 2.9, 22.51], [-17.25, 1.2, 22.99], [-9.82, 5.31, 46.9], [-5.04, 3.51, 46.82], [-8.2, 1.04, 46.81], [-6.64, 5.29, 45.24], [-9.83, 2.26, 45.15], [-4.95, 0.81, 43.55], [-8.33, 3.72, 43.54], [-6.64, 2.27, 42.26], [-9.83, 5.29, 42.22], [-8.13, 0.67, 40.92], [-5.14, 3.86, 40.92], [-9.83, 2.27, 39.29], [-6.64, 5.29, 39.29], [-8.13, 3.86, 37.67], [-5.14, 0.67, 37.67], [-9.83, 5.29, 36.37], [-6.64, 2.27, 36.33], [-4.94, 3.7, 35.03], [-8.34, 0.84, 35.04], [-6.64, 5.29, 33.41], [-9.83, 2.27, 33.41], [-4.94, 0.83, 31.78], [-8.34, 3.7, 31.78], [-6.64, 2.27, 30.48], [-9.83, 5.29, 30.44], [-8.13, 0.68, 29.13], [-5.13, 3.83, 29.18], [-9.72, 2.39, 27.47], [-6.62, 5.24, 27.55], [-8.01, 3.89, 25.71], [-4.95, 0.54, 26.1], [-6.34, 2.27, 24.86], [-3.43, 5.31, 46.9], [-17.82, 3.51, 46.82], [-1.82, 1.04, 46.81], [-0.26, 5.29, 45.24], [-3.44, 2.26, 45.15], [-17.72, 0.81, 43.55], [-1.95, 3.72, 43.54], [-0.25, 2.27, 42.26], [-3.45, 5.29, 42.22], [-1.75, 0.67, 40.92], [-17.92, 3.86, 40.92], [-3.45, 2.27, 39.29], [-0.25, 5.29, 39.29], [-1.75, 3.86, 37.67], [-17.92, 0.67, 37.67], [-3.44, 5.29, 36.37], [-0.25, 2.27, 36.33], [-17.71, 3.7, 35.03], [-1.95, 0.84, 35.04], [-0.25, 5.29, 33.41], [-3.45, 2.27, 33.41], [-17.71, 0.83, 31.78], [-1.95, 3.7, 31.78], [-0.25, 2.27, 30.48], [-3.45, 5.29, 30.44], [-1.76, 0.7, 29.19], [-17.91, 3.85, 29.14], [-3.33, 2.38, 27.52], [-0.26, 5.33, 27.57], [-1.81, 4.1, 25.83], [-18.0, 0.67, 25.9], [-0.81, 2.0, 24.97], [-16.21, 5.31, 46.9], [-11.43, 3.51, 46.82], [-14.59, 1.04, 46.81], [-13.03, 5.29, 45.24], [-16.22, 2.26, 45.15], [-11.34, 0.81, 43.55], [-14.72, 3.72, 43.54], [-13.02, 2.27, 42.26], [-16.22, 5.29, 42.22], [-14.52, 0.67, 40.92], [-11.53, 3.86, 40.92], [-16.22, 2.27, 39.29], [-13.02, 5.29, 39.29], [-14.52, 3.86, 37.67], [-11.53, 0.67, 37.67], [-16.22, 5.29, 36.37], [-13.03, 2.27, 36.33], [-11.33, 3.7, 35.03], [-14.72, 0.84, 35.04], [-13.03, 5.29, 33.41], [-16.22, 2.27, 33.41], [-11.33, 0.83, 31.78], [-14.72, 3.7, 31.78], [-13.02, 2.27, 30.48], [-16.22, 5.29, 30.44], [-14.57, 0.71, 29.12], [-11.52, 3.85, 29.14], [-16.22, 2.34, 27.42], [-13.03, 5.31, 27.56], [-14.5, 3.96, 25.8], [-11.38, 0.58, 26.05], [-13.13, 2.06, 24.98]], "largest_force_eV_per_A": 0.077}, "notes_on_the_results": {"known_limit": "Our DFT code often warns that a k-mesh, which is shifted off Γ, lacks the crystal's symmetry. For 107 bulk crystals with that warning, the HSE06 gaps were within 0.1 eV of VASP's. Its effect on the slabs is untested. ", "warnings": ["Cu₂CdGeTe₄'s bare levels, and so the dipole, are those of its partly filled plane, and may be far from a real surface's. So may the line-up, where the crystals hardly bond.", "Alone, the slab of Cu₂CdGeTe₄ has rearranged, moving an atom of Cu by 1.2 Å. Its bare levels are that slab's, and the work is measured against it."]}, "run_times": ["structure search with the learned potential PET-MAD and D3 (216 atoms): 361 s on 16 vCPUs (AMD EPYC).", "r²SCAN+rVV10 potentials and edges of a bulk crystal in our DFT code, 2 runs (4 to 8 atoms): 7 to 9 s each on 16 vCPUs (AMD EPYC, Intel Xeon).", "HSE06 band edges of a bulk crystal in our DFT code, 2 runs (4 to 8 atoms): 7 to 37 s each on 16 vCPUs (AMD EPYC).", "r²SCAN+rVV10 relaxation of a slab in our DFT code (216 atoms): 2,850 s on 60 vCPUs (Intel Xeon).", "r²SCAN+rVV10 single point of a slab in our DFT code (216 atoms): 457 s on 60 vCPUs (AMD EPYC).", "r²SCAN+rVV10 relaxation of a slab in our DFT code, 2 runs (96 to 120 atoms): 381 to 523 s each on 16 vCPUs (Intel Xeon).", "r²SCAN+rVV10 single point of a slab in our DFT code, 2 runs (96 to 120 atoms): 137 to 188 s each on 16 vCPUs (Intel Xeon)."]}